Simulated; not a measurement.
{"material": "Pnma Ru₂Si(100) on I4₁/amd In₂S₃(001)", "family": "metals on semiconductors and insulators", "design": {"substrate": "In2S3", "film": "Ru2Si", "fit": 1}, "method": "One abrupt interface between two stoichiometric slabs in vacuum, at 0 K, with the film strained to the substrate. Indices are on the axes of each space group's standard setting. Each crystal was relaxed beforehand in r²SCAN+rVV10 in VASP. The learned potential PET-MAD ranked its faces and endings, and with D3 chose the arrangement, and but for magnetic metals and some other magnets set the film's thinning and inner displacements and each slab's far face, which DFT holds as they are. r²SCAN+rVV10 in our DFT code (PAW, 480 eV, dipole correction) relaxed up to 6 Å on each side of the interface, and the same atoms of each slab alone, for up to three pairs of endings. The values are those of the pair with the highest work of separation less the cost of its two cuts, which is the potential's less what the bare slabs gain in DFT. Band edges are those of the unstrained bulk crystals in HSE06, plus any spin–orbit shift from r²SCAN in VASP, lined up by the atoms' potentials in each slab's middle, and followed to the interface along any field there.", "check_against_measurements": {"summary": "The barriers were compared with published measurements on 249 pairs, whatever face was measured and with a pair's two barriers related by its measured gap, and were 0.45 eV off for electrons and 0.53 for holes (root mean square), with the largest misses on wide gaps. Their differences between two substrates under one metal beat predicting none, though for electrons only narrowly without the gaps of over 5 eV, but those between two metals on one substrate didn't: they were 0.44 eV off against 0.38, though 70% of those measured at 0.2 eV or more had the right sign. The works were compared with those of 62 pairs, mostly from liquid drops on ceramics or glass and then raised by 28% (the median by which the solid metals' calculated surface energies exceed their liquids' measured surface tensions), and were 0.76 J/m² too high on average, most of all on nitrides, SiC and diamond, and their differences were worse than predicting none (1.04 against 0.54 J/m²). The dipole is unchecked. Where two metals' barriers were calculated to differ by 0.65 eV or more, the measured difference was typically a third of that, so a ranking of metals is the calculation's, and may not hold in real contacts. The 25 electron barriers that were calculated at 0.6 eV or less, with 1.5 eV or more for holes, were 0.5 eV too low on average. About a fifth of the library was added after this comparison: most of its magnets, ordered alloys and semimetals, every crystal of over 24 atoms, and those with Pr, Nd or a noble gas. Eleven electron barriers with those metals, seven of them Cr's, were then 0.77 eV off, or 0.43 without Cr on BN, which was 2.2 eV too low. Three more were stopped unfinished.", "properties": {"electron barrier": {"bar": "missed, with an error in a change of substrate of 0.63 eV, against a bar of 0.40 and 1.31 for predicting no change", "least_change_taken_as_resolved": "0.65 eV"}, "hole barrier": {"bar": "missed, with an error in a change of substrate of 0.80 eV, against a bar of 0.40 and 1.71 for predicting no change", "least_change_taken_as_resolved": "0.8 eV"}}, "failed": {"a barrier's change between two metals on one substrate": "an error of 0.44 eV, against a bar of 0.40 and 0.38 for predicting no change", "work of separation": "an error in a change of 1.04 J/m², against a bar of 0.45 and 0.54 for predicting no change"}}, "known_limit": "Against measurements of liquid metals on crystals with a gap, this method's works of separation did worse than predicting no change. They are those of ideal, clean faces, and can be many times the measured ones, above all on diamond, SiC and nitrides. Our DFT code often warns that a k-mesh, which is shifted off Γ, lacks the crystal's symmetry. For 107 bulk crystals with that warning, the HSE06 gaps were within 0.1 eV of VASP's. Its effect on the slabs is untested.", "warnings": ["Only those faces of In₂S₃ that have small cells were tried, so it may have one of lower energy.", "Nothing tests how far the two crystals would react in time, or whether this interface could be grown. Other faces, endings or oxygen contents can give very different values."], "caution": "Some of these results are doubtful; see the notes after them.", "substrate": {"formula": "In2S3", "space_group": "I4_1/amd", "lattice_lengths_A": [7.643, 7.643, 32.488], "face": "(001)", "cells_in_the_ending": 1, "outer_planes_before_relaxing": "In₂S₄, In at 1.3 Å, In₂S₄ at 2.8 Å", "on_the_relaxed_bare_face": "each element's outermost atom lies at a depth of 0.0 Å for S and 0.6 Å for In", "hse06_gap_eV": 1.93, "r2scan_rvv10_gap_without_spin_orbit_coupling_eV": 1.45, "spin_orbit_coupling_included": true, "bare_ionisation_energy_eV": 6.74, "bare_electron_affinity_eV": 4.81}, "film": {"formula": "Ru2Si", "space_group": "Pnma", "lattice_lengths_A": [5.26, 4.004, 7.383], "face": "(100)", "cells_in_the_ending": 1, "outer_planes_before_relaxing": "Ru₂, RuSi at 1.0 Å, RuSi at 1.7 Å, Ru₂ at 2.7 Å", "on_the_relaxed_bare_face": "each element's outermost atom lies at a depth of 0.0 Å for Ru and 1.0 Å for Si", "note": "The lattice lengths are the unstrained crystal's, and the bare levels the strained film's.", "bare_work_function_eV": 4.42}, "fit": "2 cells of Ru₂Si(100) on 1 of In₂S₃(001), with [001] along [010], in 58.4 Å² and 120 atoms; the film is strained by +3.5% and −4.5% in the plane and +1.1% along its normal", "values": {"electron_barrier_eV": 0.22, "hole_barrier_eV": 1.71, "work_of_separation_J_per_m2": 2.56, "shortest_distance_across_A": 2.31, "interface_dipole_eV": -0.61}, "standard_errors": {}, "definitions": {"electron_barrier_eV": "The substrate's conduction edge less the Fermi level.", "hole_barrier_eV": "The Fermi level less the substrate's valence edge.", "work_of_separation_J_per_m2": "The energy to part the interface into two relaxed slabs, with the film still strained.", "shortest_distance_across_A": "The shortest distance between an atom of the substrate and one of the film.", "interface_dipole_eV": "How far joining raises the film's levels against the substrate's, from where a common vacuum level puts them."}, "search": ["the learned potential PET-MAD, with D3's dispersion, relaxed 48 placings of 3 pairs of endings, and has a work of separation of 2.63 J/m² for this one", "In₂S₃ ends, before relaxing and in one cell of its face, in In₂S₄, In at 1.3 Å, In₂S₄ at 2.8 Å", "Ru₂Si ends, before relaxing and in one cell of its face, in Ru₂, RuSi at 1.0 Å, RuSi at 1.7 Å, Ru₂ at 2.7 Å"], "other_endings": ["in the same DFT with Ru₂Si ending in Ru, RuSi at 0.9 Å, RuSi at 1.6 Å, Ru₂ at 2.6 Å (the cut goes through a plane of Ru₂, and leaves it partly filled, with Ru), which ranks 0.70 J/m² behind: electron barrier 0.12 eV, hole barrier 1.81 eV, dipole −0.40 eV and work of separation 1.84 J/m², with a bare work function of 4.53 eV for Ru₂Si and Ru–S nearest across (its joined cell's furthest atom, of In, moved 0.82 Å; less sure, for charge in r²SCAN's own bands)", "in the same DFT with Ru₂Si ending in RuSi, Ru₂ at 1.1 Å, RuSi at 2.0 Å, RuSi at 2.7 Å, which ranks 0.89 J/m² behind: electron barrier 0.07 eV, hole barrier 1.86 eV, dipole −0.04 eV and work of separation 1.70 J/m², with a bare work function of 4.84 eV for Ru₂Si and Si–S nearest across (its joined cell's furthest atom, of In, moved 1.34 Å; less sure, for charge in r²SCAN's own bands and a rearranged joined cell)"], "bonding": "shortest distance across 2.31 Å (Ru–S, the film's atom first); contacts within 1.17 times their covalent radii and 0.7 Å of both atoms' shortest: Ru–S 15.4 per nm² at 2.31–2.41 Å, Ru–In 6.8 per nm² at 2.71–2.72 Å", "structure": {"cell_A": [[7.643, 0.0, 0.0], [0.0, 7.643, 0.0], [0.0, 0.0, 50.4]], "symbols": "S S In In S S In S S In In S S In S S In In S S S S In In S S In S S In In S S In S S In In S S S S In In S S In S S In In S S In S S In In S S Ru Si Si Ru Ru Ru Ru Si Si Ru Ru Ru Ru Si Si Ru Ru Ru Ru Si Si Ru Ru Ru Ru Si Si Ru Ru Ru Ru Si Si Ru Ru Ru Ru Si Si Ru Ru Ru Ru Si Si Ru Ru Ru Ru Si Si Ru Ru Ru Ru Si Si Ru Ru Ru", "substrate_atoms": 60, "positions_from_the_learned_potential_A": [[2.12, 3.82, 7.22], [5.52, 3.82, 7.22], [3.82, 5.73, 7.78], [3.82, 1.91, 7.78], [5.58, 7.64, 7.66], [2.06, 7.64, 7.65], [7.64, 3.82, 8.55], [3.82, 5.84, 10.3], [3.82, 1.8, 10.31], [5.81, 0.0, 10.19], [1.83, 7.64, 10.19], [0.0, 1.9, 10.2], [7.64, 5.74, 10.2], [3.82, 3.82, 11.68], [5.8, 0.0, 12.75], [1.84, 0.0, 12.75], [0.0, 1.76, 12.89], [0.0, 5.88, 12.89], [1.74, 3.82, 13.03], [5.9, 3.82, 13.03], [7.64, 2.08, 15.51], [7.64, 5.56, 15.51], [2.06, 3.82, 15.65], [5.58, 3.82, 15.65], [3.82, 5.66, 15.78], [3.82, 1.98, 15.78], [0.0, 0.0, 16.85], [1.96, 3.82, 18.3], [5.68, 3.82, 18.3], [3.82, 5.73, 18.33], [3.82, 1.91, 18.33], [5.68, 7.64, 18.36], [1.96, 7.64, 18.36], [0.0, 3.82, 19.81], [3.82, 5.8, 20.87], [3.82, 1.84, 20.87], [5.58, 0.0, 21.01], [2.06, 0.0, 21.01], [0.0, 1.74, 21.15], [0.0, 5.9, 21.15], [5.9, 7.64, 23.63], [1.74, 7.64, 23.63], [7.64, 2.06, 23.77], [7.64, 5.58, 23.77], [1.84, 3.82, 23.9], [5.8, 3.82, 23.9], [3.81, 0.0, 25.05], [7.62, 2.01, 26.41], [7.62, 5.63, 26.41], [1.83, 3.82, 26.41], [5.65, 3.82, 26.38], [3.7, 5.66, 26.68], [3.7, 1.98, 26.68], [0.6, 7.64, 27.79], [1.43, 3.82, 29.35], [5.72, 3.82, 28.92], [4.17, 5.77, 29.35], [4.17, 1.87, 29.35], [5.8, 7.64, 28.78], [1.45, 7.64, 30.24], [1.18, 7.64, 43.18], [3.56, 7.64, 42.9], [0.02, 5.73, 42.39], [5.02, 5.73, 42.32], [2.46, 5.73, 41.64], [6.62, 7.64, 41.37], [4.09, 7.64, 40.56], [1.48, 7.64, 40.54], [5.39, 5.73, 39.91], [0.3, 5.73, 39.81], [2.91, 5.73, 39.02], [6.22, 7.64, 38.75], [1.19, 7.64, 37.99], [3.73, 7.64, 37.82], [7.55, 5.73, 37.35], [5.01, 5.73, 37.17], [2.36, 5.73, 36.37], [6.73, 7.64, 36.14], [4.11, 7.64, 35.33], [1.6, 7.64, 35.13], [5.33, 5.72, 34.68], [0.25, 5.76, 34.56], [2.85, 5.69, 33.73], [6.23, 7.64, 33.5], [1.25, 7.64, 32.61], [3.81, 7.64, 32.69], [7.4, 5.72, 32.17], [4.96, 5.72, 31.95], [2.07, 5.34, 30.97], [6.81, 7.64, 30.89], [1.18, 3.82, 43.18], [3.56, 3.82, 42.9], [0.02, 1.91, 42.39], [5.02, 1.91, 42.32], [2.46, 1.91, 41.64], [6.62, 3.82, 41.37], [4.09, 3.82, 40.56], [1.48, 3.82, 40.54], [5.39, 1.91, 39.91], [0.3, 1.91, 39.81], [2.91, 1.91, 39.02], [6.22, 3.82, 38.75], [1.19, 3.82, 37.99], [3.73, 3.82, 37.82], [7.55, 1.91, 37.35], [5.01, 1.91, 37.17], [2.36, 1.91, 36.37], [6.7, 3.82, 36.12], [4.07, 3.82, 35.35], [1.46, 3.82, 35.36], [5.33, 1.91, 34.68], [0.25, 1.87, 34.56], [2.85, 1.95, 33.73], [6.19, 3.82, 33.46], [1.15, 3.82, 32.96], [3.6, 3.82, 32.34], [7.4, 1.92, 32.16], [4.96, 1.92, 31.95], [2.07, 2.3, 30.97], [7.24, 3.82, 30.75]], "relaxed_positions_A": [[2.12, 3.82, 7.22], [5.52, 3.82, 7.22], [3.82, 5.73, 7.78], [3.82, 1.91, 7.78], [5.58, 7.64, 7.66], [2.06, 7.64, 7.65], [7.64, 3.82, 8.55], [3.82, 5.84, 10.3], [3.82, 1.8, 10.31], [5.81, 0.0, 10.19], [1.83, 7.64, 10.19], [0.0, 1.9, 10.2], [7.64, 5.74, 10.2], [3.82, 3.82, 11.68], [5.8, 0.0, 12.75], [1.84, 0.0, 12.75], [0.0, 1.76, 12.89], [0.0, 5.88, 12.89], [1.74, 3.82, 13.03], [5.9, 3.82, 13.03], [7.64, 2.08, 15.51], [7.64, 5.56, 15.51], [2.06, 3.82, 15.65], [5.58, 3.82, 15.65], [3.82, 5.66, 15.78], [3.82, 1.98, 15.78], [0.0, 0.0, 16.85], [1.96, 3.82, 18.3], [5.68, 3.82, 18.3], [3.82, 5.73, 18.33], [3.82, 1.91, 18.33], [5.68, 7.64, 18.36], [1.96, 7.64, 18.36], [0.0, 3.82, 19.81], [3.82, 5.8, 20.87], [3.82, 1.84, 20.87], [5.58, 0.0, 21.01], [2.06, 0.0, 21.01], [0.0, 1.74, 21.15], [0.0, 5.9, 21.15], [5.9, 7.64, 23.63], [1.74, 7.64, 23.63], [7.64, 2.06, 23.77], [7.64, 5.58, 23.77], [1.84, 3.82, 23.9], [5.8, 3.82, 23.9], [3.81, -0.0, 25.06], [7.6, 2.0, 26.4], [7.59, 5.64, 26.39], [1.78, 3.82, 26.42], [5.66, 3.82, 26.38], [3.68, 5.66, 26.67], [3.68, 1.99, 26.67], [0.78, 7.64, 27.78], [1.53, 3.82, 29.4], [5.74, 3.82, 28.92], [4.2, 5.79, 29.35], [4.2, 1.86, 29.35], [5.85, 7.64, 28.78], [1.48, 7.64, 30.39], [1.19, 7.64, 43.24], [3.56, 7.64, 42.96], [0.02, 5.73, 42.45], [5.02, 5.73, 42.38], [2.46, 5.73, 41.69], [6.63, 7.64, 41.43], [4.1, 7.64, 40.62], [1.48, 7.64, 40.6], [5.39, 5.73, 39.97], [0.3, 5.73, 39.86], [2.91, 5.73, 39.08], [6.23, 7.64, 38.8], [1.2, 7.64, 38.05], [3.74, 7.64, 37.87], [7.56, 5.73, 37.41], [5.02, 5.73, 37.22], [2.37, 5.73, 36.43], [6.74, 7.64, 36.19], [4.12, 7.64, 35.37], [1.56, 7.64, 35.26], [5.35, 5.72, 34.73], [0.27, 5.75, 34.59], [2.86, 5.7, 33.74], [6.26, 7.64, 33.55], [1.25, 7.64, 32.73], [3.87, 7.64, 32.74], [7.39, 5.7, 32.21], [5.0, 5.72, 31.95], [2.06, 5.43, 30.99], [6.83, 7.64, 30.9], [1.19, 3.82, 43.24], [3.56, 3.82, 42.96], [0.02, 1.91, 42.45], [5.02, 1.91, 42.38], [2.46, 1.91, 41.69], [6.63, 3.82, 41.43], [4.1, 3.82, 40.62], [1.48, 3.82, 40.6], [5.39, 1.91, 39.97], [0.3, 1.91, 39.86], [2.91, 1.91, 39.08], [6.23, 3.82, 38.8], [1.2, 3.82, 38.05], [3.74, 3.82, 37.87], [7.56, 1.91, 37.41], [5.02, 1.91, 37.22], [2.37, 1.91, 36.43], [6.72, 3.82, 36.18], [4.09, 3.82, 35.4], [1.49, 3.82, 35.39], [5.35, 1.91, 34.72], [0.27, 1.89, 34.59], [2.86, 1.94, 33.74], [6.21, 3.82, 33.51], [1.17, 3.82, 32.97], [3.65, 3.82, 32.43], [7.39, 1.94, 32.21], [5.0, 1.91, 31.95], [2.06, 2.21, 30.99], [7.3, 3.82, 30.75]], "largest_force_eV_per_A": 0.049}, "notes_on_the_results": {"warnings": ["The joined cell has rearranged, moving an atom of S in In₂S₃ by 1.3 Å, and another search could end elsewhere.", "The crystals have begun to react or mix, and the values include that. These atoms have lost at least half of their shortest bonds to their own crystal, and are bonded to the other: 2 S of In₂S₃ (from In to Ru).", "Alone, the slab of Ru₂Si has rearranged, moving an atom of Ru by 1.3 Å. Its bare levels are that slab's, and the work is measured against it."]}, "run_times": ["structure search with the learned potential PET-MAD and D3 (120 atoms): 275 s on 16 vCPUs (AMD EPYC).", "r²SCAN+rVV10 potentials and edges of a bulk crystal in our DFT code (40 atoms): 16 s on 16 vCPUs (AMD EPYC).", "HSE06 band edges of a bulk crystal in our DFT code (40 atoms): 16 s on 60 vCPUs (AMD EPYC).", "r²SCAN+rVV10 relaxation of a slab in our DFT code, 7 runs (60 to 120 atoms): 20 to 335 s each on 16 vCPUs (AMD EPYC, Intel Xeon).", "r²SCAN+rVV10 single point of a slab in our DFT code, 7 runs (60 to 120 atoms): 41 to 755 s each on 16 vCPUs (AMD EPYC, Intel Xeon)."]}